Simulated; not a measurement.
{"series": "Adsorption of compounds of W on amorphous Al₂O₃ with 7.2 F per nm²", "what_changes": "the ligands", "about": "These values are gathered from the members' own records, and the series may have further members that aren't given here. A pair of members is compared in the methods that have both. The methods disagree on it if two put it in opposite orders, each by more than any stated margin, and it's otherwise too close to tell if one is within that margin. Signs are counted likewise. A percentage is null where the mean size is within the margin. Agreement between methods doesn't show that they're right.", "quantities": [{"quantity": "adsorption energy, in eV", "methods_and_checks": ["Plane-wave PAW DFT, with one adsorbate in a periodic slab's cell. A learned potential proposed the poses, r²SCAN+rVV10 relaxed the best, and the other functionals took its lowest structure, which they relaxed again on metals and left as it was elsewhere, so another form may be lower in them. Each value is for the lowest structure found in which the adsorbate stays whole, counted from the clean slab and the free adsorbate, and is negative for binding. A member that reacted in every start, or in effect in its lowest structure, is missing. Reactions weren't searched for and no barrier was calculated, so a member with no remark on a lower product may be only metastable too. Members can also differ in their cell, as each one's coverage shows, and unlike surfaces in their slab's thickness and in how fully they're ended."], "members": [{"member": "WCl5", "note": "0.9 per nm²; W bonded to the surface's O at 1.77 Å, with 2 W–Cl bonds much stretched, with 3 Al–O and 1 Al–F bonds of the slab opened, reaching below the outermost atoms; counted from a metastable form of the clean slab; its class is unchecked against measurements; its own record has a doubt", "r²SCAN+rVV10": -2.2, "rev-vdW-DF2": -1.81, "RPBE-D3": -1.76, "HSE06-D3": -2.45, "ωB97M-V": -2.29}, {"member": "WF6", "note": "0.9 per nm²; W bonded to the surface's O at 1.89 Å, with 1 Al–O and 1 Al–F bonds of the slab opened; counted from a metastable form of the clean slab; its class is unchecked against measurements", "r²SCAN+rVV10": -2.09, "rev-vdW-DF2": -1.54, "RPBE-D3": -1.23, "HSE06-D3": -1.94, "ωB97M-V": -2.0}, {"member": "W(CO)6", "note": "0.9 per nm²; O bonded to the surface's Al at 2.05 Å; counted from a metastable form of the clean slab; its class is unchecked against measurements", "r²SCAN+rVV10": -0.97, "rev-vdW-DF2": -0.76, "RPBE-D3": -0.73, "HSE06-D3": -1.0, "ωB97M-V": -0.99}, {"member": "W(NtBu)2(NMe2)2", "note": "0.5 per nm²; N bonded to the surface's Al at 2.00 Å; counted from a metastable form of the clean slab; its class is unchecked against measurements", "r²SCAN+rVV10": -2.33, "rev-vdW-DF2": -1.95, "RPBE-D3": -1.99, "HSE06-D3": -2.26, "ωB97M-V": -2.38}], "agreement": {"margin": 0.05, "all methods": {"on_each_member's_sign": {"agree": 4, "disagree": 0}, "on_each_pair's_order": {"agree": 5, "disagree": 1}}, "rev-vdW-DF2 against r²SCAN+rVV10": {"on_each_member's_sign": {"agree": 4, "disagree": 0}, "on_each_pair's_order": {"agree": 6, "disagree": 0}, "mean_difference": 0.383, "mean_absolute_difference_as_percent_of_the_mean_size": 20.2, "mean_absolute_difference_in_changes_between_members_as_percent_of_their_mean_size": 24.6}, "RPBE-D3 against r²SCAN+rVV10": {"on_each_member's_sign": {"agree": 4, "disagree": 0}, "on_each_pair's_order": {"agree": 6, "disagree": 0}, "mean_difference": 0.47, "mean_absolute_difference_as_percent_of_the_mean_size": 24.8, "mean_absolute_difference_in_changes_between_members_as_percent_of_their_mean_size": 46.8}, "HSE06-D3 against r²SCAN+rVV10": {"on_each_member's_sign": {"agree": 4, "disagree": 0}, "on_each_pair's_order": {"agree": 5, "disagree": 1}, "mean_difference": -0.015, "mean_absolute_difference_as_percent_of_the_mean_size": 6.6, "mean_absolute_difference_in_changes_between_members_as_percent_of_their_mean_size": 31.0}, "ωB97M-V against r²SCAN+rVV10": {"on_each_member's_sign": {"agree": 4, "disagree": 0}, "on_each_pair's_order": {"agree": 6, "disagree": 0}, "mean_difference": -0.0175, "mean_absolute_difference_as_percent_of_the_mean_size": 3.3, "mean_absolute_difference_in_changes_between_members_as_percent_of_their_mean_size": 13.6}}}]}